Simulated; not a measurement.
{"formula": "Ba4InP4", "space_group": "P4_2/nmc", "property": "plasma frequency and Fermi velocity", "method": {"name": "r²SCAN+rVV10", "program": "The DFT code and BoltzTraP2 26.3.1", "known_error": "In our tests on 28 metals, its plasma frequencies missed the measured ones by 13% in the median and were mostly too high, most of all in the magnets Fe and FeSn, at 1.7 and 2.6 times the measured."}, "notes": ["BoltzTraP2 interpolated the bands from 110 irreducible k-points. The sums over the Fermi surface are at 300 K, without spin–orbit coupling. The plasma frequency is Drude's, unscreened. All electrons are taken to have one mean free path λ, which isn't calculated. Correlations that make electrons heavier are left out."], "structure": {"origin_choice": 2, "cell": {"a": 9.297, "c": 6.829}, "sites": [["Ba", "8g", 0.25, 0.0202, 0.5662], ["In", "2a", 0.75, 0.25, 0.75], ["P", "8g", 0.25, 0.5188, 0.0418]], "relaxed_in": "r²SCAN+rVV10", "starting_structure": "a guess, made by putting other elements into a known structure and scaling its cell"}, "values": {"plasma_frequency_eV": 1.64, "rms_fermi_velocity_1e5_m_per_s": 1.93, "resistivity_times_mean_free_path_1e-16_ohm_m2": 36.5, "lowest_plasma_frequency_eV": 1.58, "highest_plasma_frequency_eV": 1.68, "resistivity_times_mean_free_path_along_best_axis_1e-16_ohm_m2": 35.5, "resistivity_times_mean_free_path_along_worst_axis_1e-16_ohm_m2": 38.8}, "ground_state": {"method": "r²SCAN+rVV10", "program": "dft", "energy_above_hull_meV_per_atom": 117, "magnetic_order": "none"}, "notes_on_the_results": {"notes": ["The plasma frequency is 1.68 eV in the ab plane and 1.58 along c, with a root mean square of 1.64. On their own k-mesh, these sums have 0.91 states per eV and atom at the Fermi level.", "The resistivity times λ is 35.5 × 10⁻¹⁶ Ω m² in the ab plane and 38.8 along c, with a harmonic mean of 36.5."]}, "run_times": {"this_property": ["r²SCAN+rVV10 single point with band energies, 5 runs (18 atoms, 72 k-points): from 13 s (bands at 24 k-points) to 49 s (bands at 320 k-points) on 16 vCPUs (AMD EPYC), summing to 2.5 min.", "BoltzTraP2, band interpolation and Boltzmann transport, 3 runs (18 atoms, 10 bands): from 2 s (24 irreducible k-points) to 2 s (110 irreducible k-points) on 4 vCPUs (Intel Xeon), summing to 6 s.", "Together these used 41 vCPU-minutes."]}}